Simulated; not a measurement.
{"series": "Grain boundaries in HfN (rock salt): the misorientation of the (113) twin, on other planes through [1-10]", "what_changes": "the plane's inclination to (113)", "about": "These values are gathered from the members' own records, and the series may have further members that aren't given here. A pair of members is compared in the methods that have both. The methods disagree on it if two put it in opposite orders, each by more than any stated margin, and it's otherwise too close to tell if one is within that margin. Signs are counted likewise. A percentage is null where the mean size is within the margin. Agreement between methods doesn't show that they're right.", "quantities": [{"quantity": "the boundary's energy, in J/m²", "methods_and_checks": [{"for": ["0.0°, Σ11 (113)[1-10] symmetric tilt boundary"], "about": "DFT at 0 K in the DFT code, on the lowest form that a search with potentials found, but for any that was set aside. r²SCAN relaxed it, and PBEsol and RPBE are single points, scaled to their own bulk volumes. The boundary has the crystal's own composition. The parted faces keep the boundary's repeat, with no larger reconstruction, and may keep part of the boundary. A larger repeat or a further search may find a weaker cut. Our energies of conducting compounds' boundaries have no lab check, as we found no usable measurement."}, {"for": ["90°, Σ11 (332)[1-10] symmetric tilt boundary"], "about": "DFT at 0 K in the DFT code, on the lowest form that a search with potentials found, but for any that was set aside. r²SCAN relaxed it, and PBEsol and RPBE are single points, scaled to their own bulk volumes. The boundary has the crystal's own composition. The parted faces keep the boundary's repeat, or a small multiple of it, with no larger reconstruction, and may keep part of the boundary. A larger repeat or a further search may find a weaker cut. Our energies of conducting compounds' boundaries have no lab check, as we found no usable measurement."}], "members": [{"member": "0.0°, Σ11 (113)[1-10] symmetric tilt boundary", "r²SCAN": 1.54, "PBEsol": 2.12, "RPBE": 1.394}, {"member": "90°, Σ11 (332)[1-10] symmetric tilt boundary", "note": "The grains are distorted even in their middles (an atom's neighbours lie up to 0.17 Å from their places), so the two boundaries interact. ", "r²SCAN": 1.538, "PBEsol": 1.958, "RPBE": 1.414}], "agreement": {"margin": 0.02, "all methods": {"on_each_member's_sign": {"agree": 2, "disagree": 0}, "on_each_pair's_order": {"agree": 0, "disagree": 0, "too_close_to_tell": 1}}, "PBEsol against r²SCAN": {"on_each_member's_sign": {"agree": 2, "disagree": 0}, "on_each_pair's_order": {"agree": 0, "disagree": 0, "too_close_to_tell": 1}, "mean_difference": 0.5, "mean_absolute_difference_as_percent_of_the_mean_size": 32.5, "mean_absolute_difference_in_changes_between_members_as_percent_of_their_mean_size": null}, "RPBE against r²SCAN": {"on_each_member's_sign": {"agree": 2, "disagree": 0}, "on_each_pair's_order": {"agree": 0, "disagree": 0, "too_close_to_tell": 1}, "mean_difference": -0.135, "mean_absolute_difference_as_percent_of_the_mean_size": 8.8, "mean_absolute_difference_in_changes_between_members_as_percent_of_their_mean_size": null}}}, {"quantity": "the work of separation, in J/m²", "methods_and_checks": [{"for": ["0.0°, Σ11 (113)[1-10] symmetric tilt boundary"], "about": "DFT at 0 K in the DFT code, on the lowest form that a search with potentials found, but for any that was set aside. r²SCAN relaxed it, and PBEsol and RPBE are single points, scaled to their own bulk volumes. The boundary has the crystal's own composition. The parted faces keep the boundary's repeat, with no larger reconstruction, and may keep part of the boundary. A larger repeat or a further search may find a weaker cut. Our energies of conducting compounds' boundaries have no lab check, as we found no usable measurement."}, {"for": ["90°, Σ11 (332)[1-10] symmetric tilt boundary"], "about": "DFT at 0 K in the DFT code, on the lowest form that a search with potentials found, but for any that was set aside. r²SCAN relaxed it, and PBEsol and RPBE are single points, scaled to their own bulk volumes. The boundary has the crystal's own composition. The parted faces keep the boundary's repeat, or a small multiple of it, with no larger reconstruction, and may keep part of the boundary. A larger repeat or a further search may find a weaker cut. Our energies of conducting compounds' boundaries have no lab check, as we found no usable measurement."}], "members": [{"member": "0.0°, Σ11 (113)[1-10] symmetric tilt boundary", "r²SCAN": 3.0, "PBEsol": 2.92, "RPBE": 2.28}, {"member": "90°, Σ11 (332)[1-10] symmetric tilt boundary", "note": "The grains are distorted even in their middles (an atom's neighbours lie up to 0.17 Å from their places), so the two boundaries interact. ", "r²SCAN": 3.51, "PBEsol": 3.66, "RPBE": 2.67}], "agreement": {"margin": 0.04, "all methods": {"on_each_member's_sign": {"agree": 2, "disagree": 0}, "on_each_pair's_order": {"agree": 1, "disagree": 0}}, "PBEsol against r²SCAN": {"on_each_member's_sign": {"agree": 2, "disagree": 0}, "on_each_pair's_order": {"agree": 1, "disagree": 0}, "mean_difference": 0.035, "mean_absolute_difference_as_percent_of_the_mean_size": 3.5, "mean_absolute_difference_in_changes_between_members_as_percent_of_their_mean_size": 45.1}, "RPBE against r²SCAN": {"on_each_member's_sign": {"agree": 2, "disagree": 0}, "on_each_pair's_order": {"agree": 1, "disagree": 0}, "mean_difference": -0.78, "mean_absolute_difference_as_percent_of_the_mean_size": 24.0, "mean_absolute_difference_in_changes_between_members_as_percent_of_their_mean_size": 23.5}}}, {"quantity": "the excess volume, in Å³/Å²", "methods_and_checks": [{"for": ["0.0°, Σ11 (113)[1-10] symmetric tilt boundary"], "about": "DFT at 0 K in the DFT code, on the lowest form that a search with potentials found, but for any that was set aside. r²SCAN relaxed it, and PBEsol and RPBE are single points, scaled to their own bulk volumes. The boundary has the crystal's own composition. The parted faces keep the boundary's repeat, with no larger reconstruction, and may keep part of the boundary. A larger repeat or a further search may find a weaker cut. Our energies of conducting compounds' boundaries have no lab check, as we found no usable measurement."}, {"for": ["90°, Σ11 (332)[1-10] symmetric tilt boundary"], "about": "DFT at 0 K in the DFT code, on the lowest form that a search with potentials found, but for any that was set aside. r²SCAN relaxed it, and PBEsol and RPBE are single points, scaled to their own bulk volumes. The boundary has the crystal's own composition. The parted faces keep the boundary's repeat, or a small multiple of it, with no larger reconstruction, and may keep part of the boundary. A larger repeat or a further search may find a weaker cut. Our energies of conducting compounds' boundaries have no lab check, as we found no usable measurement."}], "members": [{"member": "0.0°, Σ11 (113)[1-10] symmetric tilt boundary", "r²SCAN": 0.87}, {"member": "90°, Σ11 (332)[1-10] symmetric tilt boundary", "note": "The grains are distorted even in their middles (an atom's neighbours lie up to 0.17 Å from their places), so the two boundaries interact. ", "r²SCAN": 0.57}]}]}